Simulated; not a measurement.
{"formula": "IrSi3P3", "space_group": "P2_1", "property": "spontaneous polarisation and its reversal", "method": {"name": "r²SCAN, with a search for a non-polar structure from which the Berry phase could be followed, at 0 K", "program": "The DFT code, with our own scripts for that search", "known_error": "In our tests on eight crystals a second program repeated the reference's energy within about 4 meV per atom, but those references all had sound paths to their crystals, and lay less than 200 meV per atom above them."}, "notes": ["The reference was relaxed with its symmetry held, and is given with its own axes, origin and order of sites.", "The search went on to far references, which take a large shear, or a shift of over 1.2 Å for some atom or 0.56 Å as a root mean square.", "Of six far references that were found, DFT was given only the two that a learned potential, PET-OMat, chose after relaxing each itself. No value here is the potential's.", "References were sought only in the crystal's primitive cell. An antipolar order that needs a larger cell wasn't tried, and could lie far lower, even below the crystal.", "The values leave out spin–orbit coupling.", "The remaining notes are on the crystal's structure and ground state.", "The gap in r²SCAN is typically 20 to 30% too narrow, by our tests."], "caution": "Some of these results are doubtful; see the notes after them.", "structure": {"cell": {"a": 6.078, "b": 5.884, "c": 13.041, "beta": 90.04}, "sites": [["Ir", "2a", 0.0154, 0, 0.12], ["Ir", "2a", 0.4861, 0.9276, 0.6205], ["Si", "2a", 0.0295, 0.8787, 0.8272], ["Si", "2a", 0.1245, 0.8687, 0.5724], ["Si", "2a", 0.13, 0.8931, 0.2852], ["Si", "2a", 0.34, 0.4292, 0.8185], ["Si", "2a", 0.4161, 0.3021, 0.5489], ["Si", "2a", 0.438, 0.4614, 0.0707], ["P", "2a", 0.0596, 0.4788, 0.5705], ["P", "2a", 0.0955, 0.6177, 0.0523], ["P", "2a", 0.1445, 0.5071, 0.3191], ["P", "2a", 0.3681, 0.0424, 0.7883], ["P", "2a", 0.3866, 0.0744, 0.0729], ["P", "2a", 0.4718, 0.0408, 0.3254]], "relaxed_in": "r²SCAN", "starting_structure": "a guess, made by putting other elements into another crystal's structure, and relaxing or resizing it with learned potentials"}, "values": {"spontaneous_polarisation_μC_per_cm2": null, "switching_barrier_upper_bound_meV_per_atom": null, "polar_well_depth_upper_bound_meV_per_atom": null, "ideal_switching_field_upper_bound_MV_per_cm": null, "reference_energy_above_the_crystal_meV_per_atom": 491, "reference_structure": {"space_group": "P2_1/m", "cell": {"a": 6.371, "b": 5.039, "c": 14.255, "beta": 90.33}, "sites": [["Ir", "2e", 0.0339, 0.25, 0.1323], ["Ir", "2e", 0.459, 0.25, 0.6315], ["Si", "2a", 0, 0, 0], ["Si", "2e", 0.3366, 0.25, 0.7914], ["Si", "2e", 0.3981, 0.25, 0.0762], ["Si", "2e", 0.4957, 0.25, 0.3246], ["Si", "2e", 0.8137, 0.25, 0.6888], ["Si", "2e", 0.946, 0.25, 0.4358], ["P", "2e", 0.0889, 0.25, 0.5826], ["P", "2e", 0.1469, 0.25, 0.2925], ["P", "2e", 0.5376, 0.25, 0.928], ["P", "2e", 0.5918, 0.25, 0.4735], ["P", "2e", 0.6681, 0.25, 0.1866], ["P", "2e", 0.9877, 0.25, 0.8386]]}}, "ground_state": {"method": "r²SCAN", "program": "dft", "energy_above_hull_meV_per_atom": 31, "magnetic_order": "none"}, "notes_on_the_results": {"notes": ["No polarisation or barrier is given. The reference is a non-polar structure halfway to the reversed crystal, but it has no gap, or one under 0.15 eV, in r²SCAN (whose gaps are usually too narrow). Each atom is taken straight to a nearby place of its kind in the reversed copy, so routes on which a group turns far, and most on which layers slide, aren't tried.", "The reference lies so high that it says little of how firmly the crystal is polar, and no depth is given for the polar well.", "A far one, in space group C222_1, lies 548 meV per atom above the crystal. It gives no polarisation, since it has no gap, or one under 0.15 eV, in r²SCAN (whose gaps are usually too narrow).", "The remaining notes are on the crystal's structure and ground state.", "The crystal lies 31 meV per atom above another structure of this formula, one from our own calculations in space group Cm."]}, "run_times": {"this_property": ["r²SCAN relaxation, 8 runs (28 atoms): from 19 s (24 k-points, 10 steps) to 58 s (196 k-points, 7 steps) on 16 vCPUs (AMD EPYC), summing to 5.3 min.", "r²SCAN single point, 3 runs (28 atoms): from 22 s (196 k-points) to 23 s (192 k-points) on 16 vCPUs (AMD EPYC), summing to 67 s.", "The learned potential PET-OMat, screening of polarisation-switching paths (28 atoms, 6 paths): 64 s on 4 vCPUs (AMD EPYC).", "Together these used 1.8 vCPU-hours."]}}